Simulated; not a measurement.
{"formula": "Ta4NiGe", "space_group": "I422", "property": "plasma frequency and Fermi velocity", "method": {"name": "r²SCAN", "program": "The DFT code and BoltzTraP2 26.3.1", "known_error": "In our tests on 28 metals, its plasma frequencies missed the measured ones by 13% in the median and were mostly too high, most of all in the magnets Fe and FeSn, at 1.7 and 2.6 times the measured."}, "notes": ["BoltzTraP2 interpolated the bands from 468 irreducible k-points. The sums over the Fermi surface are at 300 K, without spin–orbit coupling. The plasma frequency is Drude's, unscreened. All electrons are taken to have one mean free path λ, which isn't calculated. Correlations that make electrons heavier are left out."], "caution": "The crystal's structure or ground state is in some doubt; see the notes after the results.", "structure": {"cell": {"a": 6.216, "c": 4.998}, "sites": [["Ta", "8j", 0.3423, 0.8423, 0.25], ["Ni", "2a", 0, 0, 0], ["Ge", "2b", 0, 0, 0.5]], "relaxed_in": "r²SCAN", "starting_structure": "a guess, made by putting other elements into another crystal's structure, and relaxing or resizing it with learned potentials"}, "values": {"plasma_frequency_eV": 2.02, "rms_fermi_velocity_1e5_m_per_s": 2.33, "resistivity_times_mean_free_path_1e-16_ohm_m2": 31.2, "lowest_plasma_frequency_eV": 1.83, "highest_plasma_frequency_eV": 2.36, "resistivity_times_mean_free_path_along_best_axis_1e-16_ohm_m2": 22.6, "resistivity_times_mean_free_path_along_worst_axis_1e-16_ohm_m2": 38.5}, "ground_state": {"method": "r²SCAN", "program": "dft", "energy_above_hull_meV_per_atom": 0, "magnetic_order": "none"}, "notes_on_the_results": {"notes": ["The plasma frequency is 1.83 eV in the ab plane and 2.36 along c, with a root mean square of 2.02. On their own k-mesh, these sums have 0.46 states per eV and atom at the Fermi level.", "The resistivity times λ is 38.5 × 10⁻¹⁶ Ω m² in the ab plane and 22.6 along c, with a harmonic mean of 31.2.", "The remaining notes are on the crystal's structure and ground state.", "Learned potentials relaxed some other structures of this formula and put them higher, and DFT didn't calculate them, so one may still be lower."]}, "run_times": {"this_property": ["r²SCAN single point with band energies, 4 runs (6 atoms, 8×8×8 k-mesh): from 19 s (bands at 84 k-points) to 32 s (bands at 320 k-points) on 4 vCPUs (AMD EPYC), summing to 1.7 min.", "r²SCAN single point with band energies (6 atoms, 8×8×8 k-mesh, bands at 468 k-points): 11 s on 16 vCPUs (AMD EPYC).", "BoltzTraP2, band interpolation and Boltzmann transport, 3 runs (6 atoms, 5 bands): from 5 s (84 irreducible k-points) to 6 s (468 irreducible k-points) on 4 vCPUs (AMD EPYC), summing to 16 s.", "Together these used 11 vCPU-minutes."]}}